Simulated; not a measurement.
{"formula": "SnGe2O4", "space_group": "P4_2/mbc", "property": "Bader charges", "method": {"name": "r²SCAN, with Bader's analysis of the density", "program": "our DFT code", "known_error": "In our tests on over 100 crystals, our DFT code's and VASP's mean charges of an element differed by 0.01 e in the median, and by about 0.3 e at most, in perchlorates, where our DFT code's match a calculation with all the electrons."}, "notes": ["A Bader charge is not an oxidation state: in a salt it's usually smaller, and in an alloy it also counts how the atoms share the space.", "Our own script averages the atoms' charges, and gives any maximum of the density on a bond between two like atoms of a non-metal or metalloid to those atoms.", "The values leave out spin–orbit coupling.", "The remaining notes are on the crystal's structure and ground state.", "The gap in r²SCAN is typically 20 to 30% too narrow, by our tests."], "values": {"mean_charges_e": {"Sn": 2.56, "Ge": 1.34, "O": -1.31}, "mean_basin_volumes_Å3": {"Sn": 9.8, "Ge": 20.2, "O": 13.8}}, "structure": {"cell": {"a": 8.339, "c": 6.073}, "sites": [["Sn", "4d", 0, 0.5, 0.25], ["Ge", "8h", 0.1585, 0.1711, 0], ["O", "8g", 0.3236, 0.8236, 0.25], ["O", "8h", 0.1082, 0.6269, 0]], "relaxed_in": "r²SCAN", "starting_structure": "a guess, made by putting other elements into another crystal's structure, and relaxing or resizing it with learned potentials"}, "ground_state": {"method": "r²SCAN", "program": "our DFT code", "energy_above_hull_meV_per_atom": 142, "magnetic_order": "none"}, "run_times": {"this_property": ["Our DFT code, r²SCAN single point with Bader charges (28 atoms, 96 k-points): 37 s on 4 vCPUs (AMD EPYC)."]}}